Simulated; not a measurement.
{"series": "Adsorption of Ru(chd)(CO)3 on Si(100)", "what_changes": "how the surface is ended", "about": "These values are gathered from the members' own records, and the series may have further members that aren't given here. A pair of members is compared in the methods that have both. The methods disagree on it if two put it in opposite orders, each by more than any stated margin, and it's otherwise too close to tell if one is within that margin. Signs are counted likewise. A percentage is null where the mean size is within the margin. Agreement between methods doesn't show that they're right.", "quantities": [{"quantity": "adsorption energy, in eV", "methods_and_checks": ["Plane-wave PAW DFT, with one adsorbate in a periodic slab's cell. A learned potential proposed the poses, r²SCAN+rVV10 relaxed the best, and the other functionals took its lowest structure, which they relaxed again on metals and left as it was elsewhere, so another form may be lower in them. Each value is for the lowest structure found in which the adsorbate stays whole, counted from the clean slab and the free adsorbate, and is negative for binding. A member that reacted in every start, or in effect in its lowest structure, is missing. Reactions weren't searched for and no barrier was calculated, so a member with no remark on a lower product may be only metastable too. Members can also differ in their cell, as each one's coverage shows, and unlike surfaces in their slab's thickness and in how fully they're ended."], "members": [{"member": "Si(100)-(2×1), with one Cl on each dimer atom", "note": "0.8 per nm²; no bond to the surface; its class is unchecked against measurements", "r²SCAN+rVV10": -0.47, "rev-vdW-DF2": -0.41, "RPBE-D3": -0.43, "HSE06-D3": -0.5, "ωB97M-V": -0.51}, {"member": "Si(100)-(2×1), with one H on each dimer atom", "note": "0.8 per nm²; no bond to the surface; its class is unchecked against measurements", "r²SCAN+rVV10": -0.48, "rev-vdW-DF2": -0.46, "RPBE-D3": -0.46, "HSE06-D3": -0.6, "ωB97M-V": -0.58}, {"member": "Si(100)-(2×1), with one OH and one H on each dimer, and every OH on the same side of the row", "note": "0.8 per nm²; hydrogen-bonded; counted from a metastable form of the clean slab; its class is unchecked against measurements", "r²SCAN+rVV10": -0.65, "rev-vdW-DF2": -0.59, "RPBE-D3": -0.59, "HSE06-D3": -0.7, "ωB97M-V": -0.67}], "agreement": {"margin": 0.05, "all methods": {"on_each_member's_sign": {"agree": 3, "disagree": 0}, "on_each_pair's_order": {"agree": 2, "disagree": 0, "too_close_to_tell": 1}}, "rev-vdW-DF2 against r²SCAN+rVV10": {"on_each_member's_sign": {"agree": 3, "disagree": 0}, "on_each_pair's_order": {"agree": 2, "disagree": 0, "too_close_to_tell": 1}, "mean_difference": 0.0467, "mean_absolute_difference_as_percent_of_the_mean_size": 8.8, "mean_absolute_difference_in_changes_between_members_as_percent_of_their_mean_size": 22.2}, "RPBE-D3 against r²SCAN+rVV10": {"on_each_member's_sign": {"agree": 3, "disagree": 0}, "on_each_pair's_order": {"agree": 2, "disagree": 0, "too_close_to_tell": 1}, "mean_difference": 0.04, "mean_absolute_difference_as_percent_of_the_mean_size": 7.5, "mean_absolute_difference_in_changes_between_members_as_percent_of_their_mean_size": 22.2}, "HSE06-D3 against r²SCAN+rVV10": {"on_each_member's_sign": {"agree": 3, "disagree": 0}, "on_each_pair's_order": {"agree": 2, "disagree": 0, "too_close_to_tell": 1}, "mean_difference": -0.0667, "mean_absolute_difference_as_percent_of_the_mean_size": 12.5, "mean_absolute_difference_in_changes_between_members_as_percent_of_their_mean_size": 50.0}, "ωB97M-V against r²SCAN+rVV10": {"on_each_member's_sign": {"agree": 3, "disagree": 0}, "on_each_pair's_order": {"agree": 2, "disagree": 0, "too_close_to_tell": 1}, "mean_difference": -0.0533, "mean_absolute_difference_as_percent_of_the_mean_size": 10.0, "mean_absolute_difference_in_changes_between_members_as_percent_of_their_mean_size": 44.4}}}]}